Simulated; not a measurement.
{"capacitor": "A film of monoclinic (P2₁/c) ZrO₂ (001), 8 cation planes thick, at the polar bulk's lattice, between Ni(001) electrodes", "model": "It's a periodic stack at 0 K, which starts as one domain with abrupt, coherent interfaces, though the search may move their outermost anions. One slab of the electrode joins the film's top to the next image's bottom, which shorts the capacitor. The cell's area is 53.3 Å², each plane has 4 of the film's cations, and the electrodes are strained onto it. Below, the bulk is a crystal that is held at the film's lattice in the plane, and relaxed across it. Unless a change is named, the film starts stoichiometric, with each face ending in half of a plane of O, one for each outermost cation. Its twofold axis lies in the plane, along the polar bulk's long axis, and is listed first. Polarisation is counted from the cubic fluorite's, with every O kept between its two planes of cations.", "method": "Plane-wave PAW DFT in VASP 6.6.1 at 520 eV, with 4 irreducible k-points, Gaussian smearing of 0.15 eV and collinear spin. For each face the learned potential PET-MAD proposed structures, from a basin-hopping search of the registry and the outermost atoms' places, at one orientation of the electrode. Where it found several low ones, they were ranked by three DFT steps each, in a film of 6 cation planes whose middle was held as in the bulk. The whole stack's atoms and its third cell vector were then relaxed in r²SCAN+rVV10, with PET-MAD proposing the steps. Every other method is a single point on that structure. A barrier is the distance from the Fermi level to the film's band edge, extrapolated to its outermost cations along the straight line of the electrostatic potential at its middle's atoms, whose slope is the field. In a polar (001) fluorite that line is fitted with a tail from each face, which falls to 31% a plane, so its field is the one that the middle would have without the faces' distortions. r²SCAN+rVV10's edges are those of a crystal that repeats the film's middle, on a Γ-centred mesh and without spin–orbit coupling. Each other method's edges are those, moved by its difference from r²SCAN+rVV10 in the bulk. r²SCAN+rVV10, PBEsol, LDA and RPBE, whose gaps are too small, are each self-consistent in the whole stack. The values with HSE06's edges keep r²SCAN+rVV10's potential and Fermi level in the stack. The polarisation is the Berry phase of the crystal that repeats the middle, and the displacement field adds the electrons' response to the film's field, by PBEsol's optical permittivity. A layer's offset is null where it lacks a fifth or more of the bulk's anions. A contact is a pair within 1.2 times the sum of its covalent radii, and isn't a bond where anions lie between two metals.", "known_errors": "These ideal interfaces miss our marks against measured ones, which are rough, oxidised and full of defects. Our 52 barriers with HSE06's edges are a mean of 0.6 eV (28%) off, counting three that we couldn't calculate as wholly wrong, and their changes between electrodes 0.47 eV (94%), with 71% of signs right. In GaN the Fermi level always came out too near the valence band, by up to 1.2 eV. In our own tests, HSE06 in the whole stack differed from its edges alone by a mean of 0.15 eV, and by up to 0.7 (25%). An electrode twice as thick moved two stacks' barriers by up to 0.07 eV (3%), and Quantum ESPRESSO matched VASP's PBEsol barriers to a mean of 0.01 eV (under 1%). These energies have no measured values to be checked against. Faces of nearly the same energy can have very different barriers, and the search can miss a lower one. Between HfO₂, Hf₀.₅Zr₀.₅O₂ and ZrO₂ on one electrode, beyond the usual shift between those films, 30% of the barriers differed by over 0.25 eV (14% of their mean), and the worst by 2.5 eV, which can reverse the change on switching. So such a difference may come from the face that was found, and not from the film or electrode.", "numerical_checks": "The relaxation took 4 DFT points, and left a largest force of 0.018 eV/Å. A finer k-mesh moves PBEsol's barriers by up to 0.001 eV (0.0% of its gap), and the voltage across the film from 0.008 to 0.008 V.", "the_film's_bulk": {"lattice": "held at the film's in the plane", "atoms_in_its_cell": 12, "that_cell's_r²SCAN+rVV10_edges_A": [5.269, 5.059, 5.269], "angles_deg": [98.5, 90.0, 90.0], "gaps_eV": {"r²SCAN+rVV10": 4.23, "PBEsol": 3.68, "LDA": 3.64, "RPBE": 3.8, "TASK": 5.0, "HSE06": 5.33}, "the_polar_phase's_r²SCAN+rVV10_polarisation_across_the_film_uC_per_cm2": 54.3, "its_PBEsol_optical_permittivity": 5.43}, "the_electrodes": {"crystal": "fcc Ni", "face": "Ni(001)", "r²SCAN+rVV10_bulk_a_b_c_A": [3.469, 3.469, 3.469], "principal_strains_to_fit_the_film_percent": [1.3, -2.8], "atomic_planes": 6, "atoms_in_its_first_plane": {"Ni": 9}}, "against_the_polar_film": {"about": "Both capacitors have the same atoms and the polar bulk's lattice in the plane, and each has its own lowest interfaces.", "this_film": "It stays monoclinic.", "the_polar_film": "It stays polar, with 108% of the bulk's polarisation across its middle.", "energy_over_the_polar_capacitor_meV_per_formula_unit": {"r²SCAN+rVV10": -44.0, "PBEsol": -68.0, "LDA": -53.0, "RPBE": -118.0, "the_methods_agree_in_sign": "yes", "PBEsol_on_a_finer_k-mesh": -68.0}, "the_same_for_the_bulk_crystals_in_that_plane_meV_per_formula_unit": {"r²SCAN+rVV10": -30.0, "PBEsol": -46.0, "LDA": -37.0, "RPBE": -71.0}, "what_the_two_interfaces_and_the_field_add_to_that_difference_J_per_m2": {"r²SCAN+rVV10": -0.14, "PBEsol": -0.22, "LDA": -0.15, "RPBE": -0.45}}, "the_film": {"outcome": "It stays monoclinic.", "between_the_outermost_cation_planes_A": 18.35, "barriers_at_the_bottom_and_top_eV": {"HSE06's edges on r²SCAN+rVV10's line-up": {"for_electrons": [1.48, 1.49], "for_holes": [3.82, 3.81]}, "r²SCAN+rVV10": {"for_electrons": [1.09, 1.1], "for_holes": [3.11, 3.1]}, "PBEsol": {"for_electrons": [0.95, 0.96], "for_holes": [2.7, 2.7]}, "LDA": {"for_electrons": [0.93, 0.93], "for_holes": [2.69, 2.68]}, "RPBE": {"for_electrons": [1.0, 1.01], "for_holes": [2.77, 2.77]}, "PBEsol_on_a_finer_k-mesh": {"for_electrons": [0.95, 0.96], "for_holes": [2.7, 2.7]}}, "upward_field_in_the_film_MV_per_cm": {"r²SCAN+rVV10": 0.1, "PBEsol": 0.0, "LDA": 0.0, "RPBE": 0.0}, "r²SCAN+rVV10_in_the_middle": {"upward_polarisation_of_its_structure_at_no_field_uC_per_cm2": 0.0, "upward_displacement_field_uC_per_cm2": 0.0, "strain_across_the_film_percent": 0.3}, "r²SCAN+rVV10_cation_planes_from_the_bottom": {"height_A": [0.0, 2.63, 5.25, 7.87, 10.48, 13.1, 15.73, 18.35], "cations'_offset_above_their_layer's_anions_A": [null, 0.0, 0.0, 0.0, 0.0, 0.0, 0.0, null], "that_offset_in_the_bulk_A": [0.0, 0.0, 0.0, 0.0, 0.0, 0.0, 0.0, 0.0], "states_at_the_Fermi_level_per_eV_and_cation": [0.058, 0.0022, 0.00015, 8e-06, 7.9e-06, 0.00015, 0.0022, 0.058], "cations'_mean_Bader_charge_e": [2.51, 2.67, 2.67, 2.67, 2.67, 2.67, 2.67, 2.51]}, "r²SCAN+rVV10_interfaces": {"bottom": {"outermost_cations_to_the_electrode's_first_plane_A": 2.59, "that_plane's_buckling_A": 0.37, "outermost_non-metals'_heights_beyond_those_cations_A": {"O": [0.52, 0.54, 1.05, 1.12]}, "contacts_from_the_film_to_the_electrode": [{"pair": "O–Ni", "per_nm2": 11.3, "shortest_and_mean_A": [1.92, 1.96]}, {"pair": "Zr–Ni", "per_nm2": 30.0, "shortest_and_mean_A": [2.6, 3.2]}], "Bader_charge_of_the_electrode's_nearer_half_e_per_nm2": 0.65, "outermost_non-metals'_mean_Bader_charges_e": {"O": -1.26}, "mean_moment_in_the_electrode's_first_plane_muB": 0.7, "search": "PET-MAD relaxed 192 structures, and DFT tried 4. In J/m² over the chosen one they had 0.00, 0.01, 0.13, 0.17 in r²SCAN+rVV10, roughly, and 0.00, 0.11, 0.17, 0.25 on PET-MAD."}, "top": {"outermost_cations_to_the_electrode's_first_plane_A": 2.59, "that_plane's_buckling_A": 0.37, "outermost_non-metals'_heights_beyond_those_cations_A": {"O": [0.52, 0.54, 1.05, 1.12]}, "contacts_from_the_film_to_the_electrode": [{"pair": "O–Ni", "per_nm2": 11.3, "shortest_and_mean_A": [1.93, 1.96]}, {"pair": "Zr–Ni", "per_nm2": 26.3, "shortest_and_mean_A": [2.6, 3.14]}], "Bader_charge_of_the_electrode's_nearer_half_e_per_nm2": 0.65, "outermost_non-metals'_mean_Bader_charges_e": {"O": -1.26}, "mean_moment_in_the_electrode's_first_plane_muB": 0.7, "search": "PET-MAD relaxed 192 structures, and DFT tried 4. In J/m² over the chosen one they had 0.00, 0.02, 0.05, 0.18 in r²SCAN+rVV10, roughly, and 0.00, 0.11, 0.12, 0.25 on PET-MAD."}}, "r²SCAN+rVV10_structure": {"formula": "O64Zr32Ni54", "cell_A": [[5.269, 5.059, 0.0], [-5.269, 5.059, 0.0], [-1.36, -3.281, 32.278]], "only_these_atoms_are_printed": "those from 0.7 Å inside the outermost cations' planes to 3.7 Å outside", "atoms_x_y_z_A": "Ni 0.71 4.11 -2.76; Ni -2.83 4.09 -2.70; Ni -1.06 5.73 -2.69; Ni 0.63 0.67 -2.65; Ni 2.44 2.38 -2.64; Ni 0.68 7.43 -2.52; Ni 2.53 5.72 -2.50; Ni 4.17 4.04 -2.42; Ni -1.04 2.50 -2.39; O -3.68 6.51 -1.12; O 1.47 6.43 -1.05; O -0.82 8.59 -0.54; O -0.77 3.16 -0.52; Zr 0.17 5.01 -0.21; Zr -5.02 5.24 -0.13; Zr -2.38 7.47 0.14; Zr 2.77 7.43 0.20; O -3.54 4.05 0.52; O 1.73 4.01 0.54; O -1.68 5.89 17.81; O 3.60 5.85 17.83; Zr 2.55 7.53 18.16; Zr 2.43 2.43 18.21; Zr -0.19 9.72 18.48; Zr -0.12 4.90 18.57; O 0.81 6.76 18.87; O 0.88 1.31 18.89; O -1.43 3.49 19.41; O -1.55 8.46 19.48; Ni 1.07 7.43 20.74; Ni -4.14 5.89 20.77; Ni -2.50 4.20 20.85; Ni -0.64 2.49 20.88; Ni -2.42 7.55 21.00; Ni -0.60 9.26 21.01; Ni 1.09 4.20 21.04; Ni 2.87 5.83 21.05; Ni -0.68 5.82 21.11"}}, "run_times": ["r²SCAN+rVV10 relaxation of the film's bulk crystal in VASP, 2 runs (12 atoms): 608 to 924 s each on 32 vCPUs (AMD EPYC).", "r²SCAN+rVV10, PBEsol, LDA, RPBE, TASK band edges of the film's bulk crystal in VASP, 2 runs (12 atoms): 92 to 101 s each on 32 vCPUs (AMD EPYC).", "HSE06 band edges of the film's bulk crystal in VASP, 2 runs (12 atoms): 2,387 to 3,858 s each on 32 vCPUs (AMD EPYC).", "r²SCAN+rVV10 Berry phases and PBEsol optical permittivity of the film's bulk crystal in VASP (12 atoms): 736 s on 32 vCPUs (AMD EPYC).", "r²SCAN+rVV10 relaxation of an electrode's bulk crystal in VASP (4 atoms): 412 s on 16 vCPUs (AMD EPYC).", "search for an interface's structure with the learned potential PET-MAD, 4 runs (102 atoms): 444 to 603 s each on 32 vCPUs (Intel Xeon).", "first relaxation of a capacitor with the learned potential PET-MAD, 16 runs (126 to 150 atoms): 12 to 19 s each on 8 vCPUs (AMD EPYC, Intel Xeon).", "r²SCAN+rVV10 relaxation of a capacitor in VASP, with steps from PET-MAD, 16 runs (126 to 150 atoms): 5,252 to 17,162 s each on 32 vCPUs (AMD EPYC, Intel Xeon).", "r²SCAN+rVV10 single point of a capacitor in VASP, with Bader charges by critic2, 2 runs (150 atoms): 5,302 to 5,635 s each on 32 vCPUs (AMD EPYC).", "PBEsol, LDA, RPBE single points of a capacitor in VASP, 2 runs (150 atoms): 7,378 to 8,938 s each on 32 vCPUs (AMD EPYC, Intel Xeon).", "PBEsol single point of a capacitor in VASP, 2 runs (150 atoms): 5,420 to 6,325 s each on 32 vCPUs (AMD EPYC).", "single points of a capacitor in VASP, with no result, 2 runs: 3,791 to 6,113 s each on 32 vCPUs (AMD EPYC).", "r²SCAN+rVV10 band edges and Berry phase of a crystal that repeats the film's middle in VASP, 2 runs (12 atoms): 112 to 128 s each on 32 vCPUs (AMD EPYC, Intel Xeon)."]}